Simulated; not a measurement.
{"reaction": "Co(CO)3 + Cl2 → CoCl2(CO)3", "what": "Oxidative addition in the gas: the metal inserts into the Cl–Cl bond of Cl2.", "about": "One reaction of two uncharged molecules in the gas. The first is a precursor for atomic layer or chemical vapour deposition, a fragment of one or the product of its earlier exchanges, and the other a co-reactant, etchant, by-product or radical that it may meet. Such reactions run where doses overlap, and are only analogues of those on a surface. The reaction was listed by rule, so the same pair may react faster in another way, and its molecules may never have been made. Each is taken as a monomer, though some, such as BH3 and many of Al's, dimerise. Formulas show which atoms are joined, and no multiple bonds.", "method": {"program": "PySCF 2.15.1, in Gaussian basis sets with density fitting. Elements beyond Kr have scalar-relativistic core potentials, and lighter ones no relativity.", "search": "The learned potential OrbMol-v2 searched each molecule's shapes, conformers and spins. It sought the path from random guesses with the bonds half made, and by drawing the free molecules together, and followed each saddle down on both sides. Isomers of one complex are taken to interconvert freely.", "structures": "The lowest few forms of each molecule and the lowest path's saddles were relaxed in ωB97X-D3(BJ), in def2-TZVP with def2-SVP on C and H. So were that path's intermediates, and the reactants' complex and the deepest one where the potential binds them by over 34 kJ/mol, in one whole spin. That functional also gave the harmonic vibrations (by finite differences), the dipoles, the Mayer bond orders and the Hirshfeld charges, whose free atoms are spherical, spin-restricted Hartree–Fock ones.", "energies": "Single points on those structures in def2-TZVPD, with no counterpoise correction. ωB97M-V is the main method, and each molecule has the spin that is lowest in it. Open shells are unrestricted, and so is a singlet saddle, pair's complex or molecule with a partly filled d shell, where ωB97X-D3(BJ) finds that lower. Those states were tested for stability only in that functional, from which the others start. The d⁰ molecules of Cr, Ru and Os were tested too, unless a doubt says otherwise, but are taken as open shells only where all four functionals prefer that by 8 kJ/mol or more, since exact exchange favours it. Other singlet molecules are restricted and untested. r²SCAN has no exact exchange, and usually puts barriers too low. Spin–orbit coupling is left out, but for the levels of free O, OH and halogen atoms, which are from separate first-order PBE0 runs in our DFT code.", "CCSD(T)": "On restricted Hartree–Fock orbitals with a frozen core, in def2-TZVPP, plus MP2's change on going to def2-QZVPP. It isn't extrapolated to a complete basis. Transition metals' outer s and p shells, and the d shells of Ga to Br and In to I, are correlated in these valence bases with no counterpoise correction, which overbinds their saddles and complexes (by up to 26 kJ/mol, or 39%, in a few tests in MP2).", "thermal_terms": "Ideal gases at 1 bar, of rigid rotors with unscaled harmonic vibrations, each in one conformer. The entropy of modes under about 100 cm⁻¹ is damped by Grimme's formula. All the methods share these terms.", "rates": "Transition-state theory from the free reactants over each saddle, with Eckart's tunnelling. That is in series with their meeting, as hard spheres 5 Å across, and with the products' parting, by detailed balance with such a meeting (or for a single product, with its falling apart at kT/h). They're forward rates, in the limit of high pressure, with any complex in a steady state. An error of 10 kJ/mol changes one eightfold at 300 °C. The shared entropies' error can be tenfold too, and isn't in the spread."}, "known_errors": ["Against measurements on small molecules, ωB97M-V missed three of our five marks. Its reaction enthalpies are off by 7 kJ/mol on average (8%) in 27 cases with no transition metal, which passed, and by 20 (24%) in 14 with one, which missed. Its 16 rates of abstraction are off threefold on average, which passed. Its 12 other rates are off twentyfold, and their changes between like cases by 106%, which missed. The worst are its only two of transition metals: Ti(NMe2)4 with NH3 is ten million times too slow, for no known reason, and Fe(CO)4 with H2, which changes spin, 20,000 times too fast. Its 20 activation energies are off by 7 kJ/mol (42%), which missed. In that order CCSD(T), which lacks that Ti case, is off by 6%, 16%, elevenfold, eightfold and 21%. Four more cases have no calculated rate. Nearly all the rates are of silanes and germanes, and none is of Mo, W, Ru, Rh or Ir, nor of an exchange between centres, a silylation, an addition to an oxo or a transfer of O.", "In 47 random cases with a rate, most of them small, a separate search from other random starts gave one over ten times higher in 1 (2%), by 300,000 times, and over ten times lower in 2.", "DFT refines only the potential's lowest saddle for a stage, unless that fails. "], "molecules": {"Co(CO)3": {"spin": "doublet", "charges_e": ["Co +0.06"], "dipole_D": 0.0, "symmetry_number": 6}, "Cl2": {"spin": "singlet", "reacting_bonds": ["Cl–Cl 1.98 Å, order 1.10"], "charges_e": ["Cl -0.00"], "dipole_D": 0.0, "symmetry_number": 2}, "CoCl2(CO)3": {"spin": "doublet", "other_spins_over_it_kJ_mol": {"quartet": {"ωB97M-V": 11.1, "PW6B95-D3(BJ)": 18.9, "PBE0-D3(BJ)": 26.8, "r²SCAN-D4": 79.7}}, "reacting_bonds": ["Co–Cl 2.21 Å, order 0.93"], "charges_e": ["Co +0.09"], "dipole_D": 1.91, "symmetry_number": 2}}, "the_parted_bond_in_the_product": "Cl–Cl 4.36 Å, order 0.03", "reaction_enthalpy_at_298_K_kJ_mol": {"ωB97M-V": -299.4, "PW6B95-D3(BJ)": -281.7, "PBE0-D3(BJ)": -268.1, "r²SCAN-D4": -261.2, "CCSD(T)": -285.3, "range": "38.2 kJ/mol, 14% of their mean size", "signs": "agree"}, "of_which_zero_point_kJ_mol": 3.9, "reaction_entropy_at_298_K_J_mol_K": -134.0, "ωB97M-V_reaction_free_energy_at_1_bar_kJ_mol": {"100 °C": -248.8, "200 °C": -234.7, "300 °C": -220.7, "400 °C": -206.8}, "paths": [{"whole_spin": "doublet", "tries": 64, "path": "The lowest found. A lower one may exist.", "stages": [{"no_barrier": "On the potential the free reactants can fall together into the product with no barrier. ωB97X-D3(BJ) single points at 22 places on that approach, from +32 to -284 kJ/mol over those molecules in their lowest spins, show none over 4 kJ/mol, though one between two of them wouldn't show, and that functional and basis tend to bind more than ωB97M-V does."}]}], "rates": {"no_saddle": "The methods enter only by the reaction's free energy, so their agreement says nothing of the rate's error.", "°C": [100, 200, 300, 400], "log10_rate_constant_cm3_per_molecule_and_s": {"hard spheres": [-9.5, -9.4, -9.4, -9.4]}, "ωB97M-V_log10_chance_per_collision": [0.0, 0.0, 0.0, 0.0], "ωB97M-V_limited_at_300_°C_by": "the reactants' meeting, so this is only a ceiling, and the need to line up can make the real rate far lower"}, "doubts": ["A single product has to lose its energy in collisions, so at a reactor's low pressure the rate can be far lower, or the product may fall apart in another way.", "Some of these results are doubtful; see the notes after them."], "notes_on_the_results": {"doubts": ["The product's values are for its lowest isomer, whose new ligands are 163° apart. The path may end in a higher isomer that has them side by side, and no way between the two was sought."]}, "run_times": ["search over shapes, conformers and spins, with the learned potential OrbMol-v2, 3 runs (2 to 9 atoms): 12 to 45 s each on 4 vCPUs (AMD EPYC, Intel Xeon).", "ωB97X-D3(BJ) relaxations and vibrations, and single points in four functionals, in PySCF (7 atoms): 1,132 s on 16 vCPUs (AMD EPYC).", "ωB97X-D3(BJ) relaxations and vibrations, and single points in four functionals, in PySCF (2 atoms): 15 s on 4 vCPUs (Intel Xeon).", "ωB97X-D3(BJ) relaxations and vibrations, and single points in four functionals, in PySCF (9 atoms): 5,140 s on 8 vCPUs (AMD EPYC).", "search for a reaction's path, with the learned potential OrbMol-v2 (9 atoms): 230 s on 16 vCPUs (AMD EPYC).", "ωB97X-D3(BJ) single points along a path, in PySCF (9 atoms): 3,797 s on 8 vCPUs (AMD EPYC).", "ωB97X-D3(BJ) relaxation of a complex, its vibrations, and single points in four functionals, in PySCF (9 atoms): 2,432 s on 8 vCPUs (AMD EPYC).", "CCSD(T) in a triple-zeta basis, and MP2 in that and a quadruple-zeta one, in PySCF (7 atoms): 3,548 s on 16 vCPUs (AMD EPYC).", "CCSD(T) in a triple-zeta basis, and MP2 in that and a quadruple-zeta one, in PySCF (2 atoms): 20 s on 4 vCPUs (AMD EPYC).", "CCSD(T) in a triple-zeta basis, and MP2 in that and a quadruple-zeta one, in PySCF (9 atoms): 9,633 s on 32 vCPUs (Intel Xeon)."]}